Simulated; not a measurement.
{"material": "Pnma Mg₂SiO₄(100) on Ibam SiSe₂(100)", "family": "junctions of semiconductors and insulators", "design": {"substrate": "SiSe2", "film": "Mg2SiO4", "fit": 1}, "method": "One abrupt interface between two stoichiometric slabs in vacuum, at 0 K, with the film strained to the substrate. Indices are on the axes of each space group's standard setting. Each crystal was relaxed beforehand in r²SCAN+rVV10 in VASP. The learned potential PET-MAD ranked its faces and endings, and with D3 chose the arrangement, and but for magnetic metals and some other magnets set the film's thinning and inner displacements and each slab's far face, which DFT holds as they are. r²SCAN+rVV10 in our DFT code (PAW, 480 eV, dipole correction) relaxed up to 6 Å on each side of the interface, and the same atoms of each slab alone, for up to three pairs of endings. The values are those of the pair with the highest work of separation less the cost of its two cuts, which is the potential's less what the bare slabs gain in DFT. Band edges are those of the unstrained bulk crystals in HSE06, plus any spin–orbit shift from r²SCAN in VASP, lined up by the atoms' potentials in each slab's middle, and followed to the interface along any field there.", "check_against_measurements": {"summary": "The valence offsets were compared with published measurements on 103 pairs, whatever face was measured, and the conduction offsets on 40, many of them derived from measured gaps. They were 0.91 and 0.93 eV off (root mean square). Half of the valence offsets were within 0.38 eV, but 19 missed by over 1 eV, and the worst by 3.9 eV. Sorted afterwards, those with a face that is said to be made neutral by a partly filled plane, or with a warning of a field, did no better than predicting no change, and those with a gap of over 6 eV were about 1.2 eV off. The work and the dipole are unchecked. About a fifth of the library was added after this comparison: most of its magnets, ordered alloys and semimetals, every crystal of over 24 atoms, and those with Pr, Nd or a noble gas.", "properties": {"valence offset": {"bar": "missed, with a mean error in a change of 0.92 eV, against a bar of 0.35 and 1.76 for predicting no change", "least_change_taken_as_resolved": "0.95 eV"}, "conduction offset": {"bar": "missed, with a mean error in a change of 0.70 eV, against a bar of 0.35 and 1.42 for predicting no change", "least_change_taken_as_resolved": "0.95 eV"}}}, "known_limit": "Our DFT code often warns that a k-mesh, which is shifted off Γ, lacks the crystal's symmetry. For 107 bulk crystals with that warning, the HSE06 gaps were within 0.1 eV of VASP's. Its effect on the slabs is untested.", "warnings": ["Only those faces of Mg₂SiO₄ that have small cells were tried, so it may have one of lower energy.", "Nothing tests how far the two crystals would react in time, or whether this interface could be grown. Other faces, endings or oxygen contents can give very different values."], "substrate": {"formula": "SiSe2", "space_group": "Ibam", "lattice_lengths_A": [6.008, 9.642, 5.851], "face": "(100)", "cells_in_the_ending": 1, "outer_planes_before_relaxing": "Se₂, Si₂ at 1.3 Å, Se₂ at 2.6 Å", "on_the_relaxed_bare_face": "each element's outermost atom lies at a depth of 0.0 Å for Se and 1.3 Å for Si", "hse06_gap_eV": 2.66, "r2scan_rvv10_gap_without_spin_orbit_coupling_eV": 2.04, "spin_orbit_coupling_included": true, "bare_ionisation_energy_eV": 6.21, "bare_electron_affinity_eV": 3.56}, "film": {"formula": "Mg2SiO4", "space_group": "Pnma", "lattice_lengths_A": [10.116, 5.941, 4.739], "face": "(100)", "cells_in_the_ending": 1, "outer_planes_before_relaxing": "Mg, O₂ at 0.6 Å, SiO at 1.3 Å, O at 1.7 Å", "on_the_relaxed_bare_face": "each element's outermost atom lies at a depth of 0.0 Å for Mg, 0.2 Å for O and 0.9 Å for Si", "note": "The lattice lengths are the unstrained crystal's, and the bare levels the strained film's.", "hse06_gap_eV": 6.78, "r2scan_rvv10_gap_without_spin_orbit_coupling_eV": 5.67, "spin_orbit_coupling_included": false, "bare_ionisation_energy_eV": 6.51, "bare_electron_affinity_eV": -0.27}, "fit": "2 cells of Mg₂SiO₄(100) on 1 of SiSe₂(100), with [010] along [001], in 56.4 Å² and 148 atoms; the film is strained by +1.7% and −1.5% in the plane and +0.1% along its normal", "values": {"valence_offset_eV": -0.22, "conduction_offset_eV": 3.91, "work_of_separation_J_per_m2": 0.26, "shortest_distance_across_A": 2.81, "interface_dipole_eV": 0.08, "alignment": "straddling (type I), with the lower conduction edge in SiSe₂ and the higher valence edge in SiSe₂"}, "standard_errors": {}, "definitions": {"valence_offset_eV": "The film's valence edge less the substrate's.", "conduction_offset_eV": "The film's conduction edge less the substrate's.", "work_of_separation_J_per_m2": "The energy to part the interface into two relaxed slabs, with the film still strained.", "shortest_distance_across_A": "The shortest distance between an atom of the substrate and one of the film.", "interface_dipole_eV": "How far joining raises the film's levels against the substrate's, from where a common vacuum level puts them."}, "search": ["the learned potential PET-MAD, with D3's dispersion, relaxed 32 placings, and has a work of separation of 0.38 J/m² for this one", "SiSe₂ ends, before relaxing and in one cell of its face, in Se₂, Si₂ at 1.3 Å, Se₂ at 2.6 Å", "Mg₂SiO₄ ends, before relaxing and in one cell of its face, in Mg, O₂ at 0.6 Å, SiO at 1.3 Å, O at 1.7 Å"], "other_endings": [], "bonding": "shortest distance across 2.81 Å (Mg–Se, the film's atom first); contacts within 1.17 times their covalent radii and 0.7 Å of both atoms' shortest: Mg–Se 1.8 per nm² at 2.81 Å", "structure": {"cell_A": [[5.851, 0.0, 0.0], [0.0, 9.642, 0.0], [0.0, 0.0, 53.76]], "symbols": "Se Se Si Si Se Se Se Se Si Si Se Se Se Se Si Si Se Se Se Se Si Si Se Se Se Se Si Si Se Se Se Se Si Si Se Se Mg O O Si O O Mg Mg O O Si O O Mg Mg O O Si O O Mg Mg O O Si O O Mg Mg O O Si O O Mg Mg O O Si O O Mg Mg O O Si O O Mg Mg O O Si O O Mg Mg O O Si O O Mg Mg O O Si O O Mg Mg O O Si O O Mg Mg O O Si O O Mg Mg O O Si O O Mg Mg O O Si O O Mg Mg O O Si O O Mg Mg O O Si O O Mg", "substrate_atoms": 36, "positions_from_the_learned_potential_A": [[0.01, 3.61, 7.37], [2.93, 6.03, 7.38], [4.4, 4.81, 8.64], [1.47, 4.81, 8.64], [0.01, 6.03, 9.9], [2.94, 3.58, 9.89], [2.92, 8.45, 10.43], [5.85, 1.19, 10.44], [1.46, 0.0, 11.72], [4.39, 9.64, 11.72], [2.93, 1.2, 13.0], [0.0, 8.45, 13.0], [0.0, 3.62, 13.44], [2.93, 6.02, 13.44], [4.39, 4.82, 14.72], [1.46, 4.82, 14.72], [0.0, 6.02, 16.0], [2.93, 3.62, 16.0], [2.93, 8.45, 16.44], [0.0, 1.2, 16.44], [1.46, 0.0, 17.72], [4.39, 0.0, 17.72], [2.93, 1.2, 19.0], [0.0, 8.45, 19.0], [0.0, 3.62, 19.44], [2.93, 6.02, 19.44], [4.39, 4.82, 20.71], [1.46, 4.83, 20.71], [5.85, 6.01, 22.0], [2.92, 3.65, 22.02], [2.89, 8.73, 22.36], [5.82, 1.56, 22.78], [1.4, 0.09, 23.76], [4.38, 0.09, 23.76], [2.89, 1.07, 25.26], [5.81, 8.34, 24.83], [5.81, 6.4, 46.39], [1.56, 5.5, 46.17], [4.2, 5.5, 46.17], [2.88, 6.16, 45.49], [2.88, 7.75, 45.34], [5.81, 7.67, 44.99], [4.31, 4.12, 44.52], [1.46, 4.12, 44.52], [2.89, 5.44, 43.98], [5.81, 5.3, 43.59], [5.81, 6.91, 43.49], [1.25, 7.64, 42.8], [4.52, 7.64, 42.8], [2.88, 6.57, 42.25], [5.81, 4.19, 41.7], [1.61, 5.22, 41.09], [4.18, 5.24, 41.08], [2.89, 4.5, 40.38], [2.88, 7.7, 40.35], [5.8, 7.91, 39.98], [4.35, 6.56, 39.43], [1.43, 6.56, 39.43], [2.9, 5.21, 38.88], [5.83, 5.42, 38.5], [5.81, 8.62, 38.48], [1.24, 7.9, 37.77], [4.52, 7.88, 37.77], [2.89, 8.93, 37.16], [5.82, 6.52, 36.63], [1.6, 5.47, 36.02], [4.17, 5.49, 36.02], [2.88, 6.21, 35.31], [2.9, 7.83, 35.29], [5.83, 7.62, 34.91], [4.35, 4.15, 34.37], [1.43, 4.15, 34.36], [2.88, 5.5, 33.82], [5.8, 5.29, 33.44], [5.82, 6.91, 33.42], [1.25, 7.65, 32.71], [4.54, 7.63, 32.7], [2.89, 6.6, 32.07], [5.81, 4.15, 31.52], [1.6, 5.22, 30.99], [4.17, 5.22, 30.98], [2.89, 4.5, 30.29], [2.89, 7.7, 30.23], [5.81, 7.84, 29.83], [4.38, 6.53, 29.26], [1.39, 6.54, 29.25], [2.88, 5.25, 28.79], [5.81, 5.34, 28.45], [5.81, 8.57, 28.32], [1.31, 7.92, 27.66], [4.47, 7.92, 27.67], [2.89, 8.89, 27.3], [5.81, 1.58, 46.39], [1.56, 0.68, 46.17], [4.2, 0.68, 46.17], [2.88, 1.34, 45.49], [2.88, 2.93, 45.34], [5.81, 2.85, 44.99], [4.31, 8.94, 44.52], [1.46, 8.94, 44.52], [2.89, 0.62, 43.98], [5.81, 0.48, 43.59], [5.81, 2.09, 43.49], [1.25, 2.82, 42.8], [4.52, 2.82, 42.8], [2.88, 1.75, 42.25], [5.81, 9.01, 41.7], [1.61, 0.4, 41.09], [4.18, 0.42, 41.08], [2.89, 9.32, 40.38], [2.88, 2.88, 40.35], [5.8, 3.09, 39.98], [4.35, 1.74, 39.43], [1.43, 1.74, 39.43], [2.9, 0.39, 38.88], [5.83, 0.6, 38.5], [5.81, 3.8, 38.48], [1.24, 3.08, 37.77], [4.52, 3.06, 37.77], [2.89, 4.11, 37.16], [5.82, 1.7, 36.63], [1.6, 0.65, 36.02], [4.17, 0.67, 36.02], [2.88, 1.39, 35.31], [2.9, 3.01, 35.29], [5.83, 2.8, 34.91], [4.35, 8.97, 34.37], [1.43, 8.97, 34.36], [2.88, 0.67, 33.82], [5.8, 0.47, 33.44], [5.82, 2.09, 33.42], [1.25, 2.83, 32.71], [4.54, 2.81, 32.7], [2.89, 1.77, 32.07], [5.81, 8.97, 31.52], [1.6, 0.4, 31.0], [4.17, 0.4, 31.0], [2.89, 9.32, 30.3], [2.89, 2.89, 30.21], [5.81, 3.02, 29.82], [4.39, 1.7, 29.27], [1.38, 1.7, 29.26], [2.89, 0.43, 28.81], [5.81, 0.52, 28.46], [5.81, 3.75, 28.3], [1.28, 3.08, 27.62], [4.49, 3.08, 27.63], [2.88, 3.98, 27.36]], "relaxed_positions_A": [[0.01, 3.61, 7.37], [2.93, 6.03, 7.38], [4.4, 4.81, 8.64], [1.47, 4.81, 8.64], [0.01, 6.03, 9.9], [2.94, 3.58, 9.89], [2.92, 8.45, 10.43], [5.85, 1.19, 10.44], [1.46, 0.0, 11.72], [4.39, 9.64, 11.72], [2.93, 1.2, 13.0], [0.0, 8.45, 13.0], [0.0, 3.62, 13.44], [2.93, 6.02, 13.44], [4.39, 4.82, 14.72], [1.46, 4.82, 14.72], [0.0, 6.02, 16.0], [2.93, 3.62, 16.0], [2.93, 8.45, 16.44], [0.0, 1.2, 16.44], [1.46, 0.0, 17.72], [4.39, 0.0, 17.72], [2.93, 1.2, 19.0], [0.0, 8.45, 19.0], [0.0, 3.62, 19.44], [2.93, 6.02, 19.44], [4.39, 4.82, 20.73], [1.46, 4.83, 20.72], [5.85, 6.02, 22.0], [2.92, 3.65, 22.02], [2.9, 8.68, 22.39], [5.82, 1.49, 22.73], [1.41, 0.06, 23.79], [4.38, 0.06, 23.79], [2.89, 1.08, 25.24], [5.82, 8.34, 24.89], [5.81, 6.4, 46.39], [1.56, 5.5, 46.17], [4.2, 5.5, 46.17], [2.89, 6.16, 45.49], [2.89, 7.76, 45.34], [5.81, 7.67, 44.99], [4.31, 4.12, 44.52], [1.47, 4.12, 44.51], [2.89, 5.44, 43.98], [5.81, 5.3, 43.59], [5.81, 6.92, 43.49], [1.25, 7.64, 42.8], [4.53, 7.64, 42.8], [2.89, 6.57, 42.25], [5.82, 4.19, 41.69], [1.61, 5.22, 41.09], [4.18, 5.24, 41.08], [2.89, 4.5, 40.37], [2.88, 7.7, 40.35], [5.81, 7.91, 39.97], [4.35, 6.56, 39.43], [1.43, 6.56, 39.43], [2.9, 5.21, 38.88], [5.83, 5.42, 38.5], [5.81, 8.62, 38.48], [1.24, 7.9, 37.77], [4.53, 7.88, 37.77], [2.89, 8.93, 37.16], [5.82, 6.52, 36.63], [1.6, 5.47, 36.02], [4.17, 5.49, 36.02], [2.88, 6.21, 35.31], [2.9, 7.83, 35.29], [5.83, 7.62, 34.91], [4.36, 4.15, 34.36], [1.43, 4.15, 34.36], [2.88, 5.5, 33.81], [5.8, 5.29, 33.44], [5.82, 6.91, 33.41], [1.26, 7.65, 32.71], [4.54, 7.63, 32.7], [2.89, 6.6, 32.1], [5.81, 4.15, 31.54], [1.6, 5.23, 30.97], [4.18, 5.23, 30.97], [2.89, 4.51, 30.29], [2.89, 7.71, 30.2], [5.81, 7.85, 29.81], [4.39, 6.53, 29.26], [1.39, 6.53, 29.26], [2.89, 5.27, 28.78], [5.81, 5.35, 28.42], [5.81, 8.57, 28.3], [1.29, 7.91, 27.62], [4.48, 7.91, 27.62], [2.89, 8.86, 27.35], [5.81, 1.58, 46.39], [1.56, 0.68, 46.17], [4.2, 0.68, 46.17], [2.89, 1.34, 45.49], [2.89, 2.93, 45.34], [5.81, 2.85, 44.99], [4.31, 8.94, 44.52], [1.47, 8.94, 44.51], [2.89, 0.62, 43.98], [5.81, 0.48, 43.59], [5.81, 2.09, 43.49], [1.25, 2.82, 42.8], [4.53, 2.82, 42.8], [2.89, 1.75, 42.25], [5.82, 9.01, 41.69], [1.61, 0.4, 41.09], [4.18, 0.42, 41.08], [2.89, 9.32, 40.37], [2.88, 2.88, 40.35], [5.81, 3.09, 39.97], [4.35, 1.74, 39.43], [1.43, 1.74, 39.43], [2.9, 0.39, 38.88], [5.83, 0.6, 38.5], [5.81, 3.8, 38.48], [1.24, 3.08, 37.77], [4.53, 3.06, 37.77], [2.89, 4.11, 37.16], [5.82, 1.7, 36.63], [1.6, 0.65, 36.02], [4.17, 0.67, 36.02], [2.88, 1.39, 35.31], [2.9, 3.01, 35.29], [5.83, 2.8, 34.91], [4.36, 8.97, 34.36], [1.43, 8.97, 34.36], [2.88, 0.68, 33.81], [5.8, 0.47, 33.44], [5.82, 2.09, 33.41], [1.26, 2.83, 32.71], [4.54, 2.81, 32.7], [2.89, 1.77, 32.1], [5.81, 8.98, 31.54], [1.6, 0.41, 30.98], [4.18, 0.41, 30.98], [2.89, 9.33, 30.29], [2.89, 2.89, 30.18], [5.81, 3.03, 29.79], [4.39, 1.7, 29.27], [1.38, 1.7, 29.27], [2.89, 0.45, 28.8], [5.81, 0.53, 28.42], [5.81, 3.75, 28.28], [1.28, 3.08, 27.58], [4.5, 3.08, 27.58], [2.89, 3.98, 27.4]], "largest_force_eV_per_A": 0.025}, "run_times": ["structure search with the learned potential PET-MAD and D3 (148 atoms): 405 s on 16 vCPUs (Intel Xeon).", "r²SCAN+rVV10 potentials and edges of a bulk crystal in our DFT code, 2 runs (6 to 28 atoms): 6 to 7 s each on 16 vCPUs (AMD EPYC, Intel Xeon).", "HSE06 band edges of a bulk crystal in our DFT code, 2 runs (6 to 28 atoms): 11 to 14 s each on 16 vCPUs (AMD EPYC, Intel Xeon).", "r²SCAN+rVV10 relaxation of a slab in our DFT code, 3 runs (36 to 148 atoms): 44 to 245 s each on 16 vCPUs (AMD EPYC, Intel Xeon).", "r²SCAN+rVV10 single point of a slab in our DFT code, 3 runs (36 to 148 atoms): 18 to 129 s each on 16 vCPUs (AMD EPYC, Intel Xeon)."]}